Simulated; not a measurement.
{"material": "Cmcm AgCuS(010) on R-3m NaErS₂(10-14)", "family": "junctions of semiconductors and insulators", "design": {"substrate": "NaErS2", "film": "AgCuS", "fit": 1}, "method": "One abrupt interface between two stoichiometric slabs in vacuum, at 0 K, with the film strained to the substrate. Indices are on the axes of each space group's standard setting. Each crystal was relaxed beforehand in r²SCAN+rVV10 in VASP. The learned potential PET-MAD ranked its faces and endings, and with D3 chose the arrangement, and but for magnetic metals and some other magnets set the film's thinning and inner displacements and each slab's far face, which DFT holds as they are. r²SCAN+rVV10 in our DFT code (PAW, 480 eV, dipole correction) relaxed up to 6 Å on each side of the interface, and the same atoms of each slab alone, for up to three pairs of endings. The values are those of the pair with the highest work of separation less the cost of its two cuts, which is the potential's less what the bare slabs gain in DFT. Band edges are those of the unstrained bulk crystals in HSE06, plus any spin–orbit shift from r²SCAN in VASP, lined up by the atoms' potentials in each slab's middle, and followed to the interface along any field there.", "check_against_measurements": {"summary": "The valence offsets were compared with published measurements on 103 pairs, whatever face was measured, and the conduction offsets on 40, many of them derived from measured gaps. They were 0.91 and 0.93 eV off (root mean square). Half of the valence offsets were within 0.38 eV, but 19 missed by over 1 eV, and the worst by 3.9 eV. Sorted afterwards, those with a face that is said to be made neutral by a partly filled plane, or with a warning of a field, did no better than predicting no change, and those with a gap of over 6 eV were about 1.2 eV off. The work and the dipole are unchecked. About a fifth of the library was added after this comparison: most of its magnets, ordered alloys and semimetals, every crystal of over 24 atoms, and those with Pr, Nd or a noble gas.", "properties": {"valence offset": {"bar": "missed, with a mean error in a change of 0.92 eV, against a bar of 0.35 and 1.76 for predicting no change", "least_change_taken_as_resolved": "0.95 eV"}, "conduction offset": {"bar": "missed, with a mean error in a change of 0.70 eV, against a bar of 0.35 and 1.42 for predicting no change", "least_change_taken_as_resolved": "0.95 eV"}}}, "known_limit": "Where our DFT code holds a lanthanide's 4f shell in the core, it uses pslibrary's PAW files with an added f projector. That projector was set by agreement with VASP, so a repeat in VASP isn't wholly independent.", "warnings": ["The 4f electrons of Er are held in the core, as for a trivalent atom, by pslibrary's PAW files with an added f projector that was set by agreement with VASP.", "Nothing tests how far the two crystals would react in time, or whether this interface could be grown. Other faces, endings or oxygen contents can give very different values."], "substrate": {"formula": "NaErS2", "space_group": "R-3m", "lattice_lengths_A": [3.914, 3.914, 19.637], "face": "(10-14)", "cells_in_the_ending": 1, "outer_planes_before_relaxing": "NaErS₂, NaErS₂ at 2.9 Å", "on_the_relaxed_bare_face": "each element's outermost atom lies at a depth of 0.0 Å for S, 0.1 Å for Na and 0.3 Å for Er", "hse06_gap_eV": 3.14, "r2scan_rvv10_gap_without_spin_orbit_coupling_eV": 2.64, "spin_orbit_coupling_included": true, "bare_ionisation_energy_eV": 5.76, "bare_electron_affinity_eV": 2.62}, "film": {"formula": "AgCuS", "space_group": "Cmcm", "lattice_lengths_A": [3.934, 6.718, 8.112], "face": "(010)", "cells_in_the_ending": 1, "outer_planes_before_relaxing": "S, Ag₂Cu at 1.3 Å, Cu at 1.6 Å, S at 2.7 Å", "on_the_relaxed_bare_face": "each element's outermost atom lies at a depth of 0.0 Å for S, 1.0 Å for Cu and 1.5 Å for Ag", "note": "The lattice lengths are the unstrained crystal's, and the bare levels the strained film's.", "hse06_gap_eV": 1.13, "r2scan_rvv10_gap_without_spin_orbit_coupling_eV": 0.47, "spin_orbit_coupling_included": true, "bare_ionisation_energy_eV": 5.79, "bare_electron_affinity_eV": 4.66}, "fit": "1 cell of AgCuS(010) on 1 of NaErS₂(10-14), with [100] along [1-210], in 31.1 Å² and 70 atoms; the film is strained by −0.5% and −1.9% in the plane and +1.1% along its normal", "values": {"valence_offset_eV": -0.28, "conduction_offset_eV": -2.29, "work_of_separation_J_per_m2": 0.49, "shortest_distance_across_A": 2.82, "interface_dipole_eV": -0.25, "alignment": "staggered (type II), with the lower conduction edge in AgCuS and the higher valence edge in NaErS₂"}, "standard_errors": {}, "definitions": {"valence_offset_eV": "The film's valence edge less the substrate's.", "conduction_offset_eV": "The film's conduction edge less the substrate's.", "work_of_separation_J_per_m2": "The energy to part the interface into two relaxed slabs, with the film still strained.", "shortest_distance_across_A": "The shortest distance between an atom of the substrate and one of the film.", "interface_dipole_eV": "How far joining raises the film's levels against the substrate's, from where a common vacuum level puts them."}, "search": ["the learned potential PET-MAD, with D3's dispersion, relaxed 32 placings, and has a work of separation of 0.53 J/m² for this one", "NaErS₂ ends, before relaxing and in one cell of its face, in NaErS₂, NaErS₂ at 2.9 Å", "AgCuS ends, before relaxing and in one cell of its face, in S, Ag₂Cu at 1.3 Å, Cu at 1.6 Å, S at 2.7 Å", "the potential has no spin, and was given Y in place of Er"], "other_endings": [], "bonding": "shortest distance across 2.82 Å (S–Er, the film's atom first); contacts within 1.17 times their covalent radii and 0.7 Å of both atoms' shortest: S–Er 3.2 per nm² at 2.82 Å", "structure": {"cell_A": [[3.914, 0.0, 0.0], [0.0, 7.954, 0.0], [0.0, 0.0, 56.0]], "symbols": "S Na Er S S Na Er S S Na Er S S Na Er S S Na Er S S Na Er S S Na Er S S Cu Ag Ag Cu S S Cu Ag Ag Cu S S Cu Ag Ag Cu S S Cu Ag Ag Cu S S Cu Ag Ag Cu S S Cu Ag Ag Cu S S Cu Ag Ag Cu S", "substrate_atoms": 28, "positions_from_the_learned_potential_A": [[1.96, 6.4, 6.56], [0.0, 4.33, 6.69], [0.0, 0.22, 6.86], [1.96, 2.15, 6.77], [0.0, 0.38, 9.5], [1.96, 6.24, 9.5], [1.96, 2.31, 9.5], [3.91, 4.18, 9.6], [1.96, 2.35, 12.27], [0.0, 0.25, 12.35], [0.0, 4.23, 12.35], [1.96, 6.1, 12.43], [0.0, 4.28, 15.06], [1.96, 2.18, 15.14], [1.96, 6.15, 15.14], [0.0, 0.07, 15.22], [1.96, 6.21, 17.85], [0.0, 4.1, 17.93], [0.0, 0.13, 17.93], [1.96, 2.0, 18.01], [0.01, 0.16, 20.66], [1.96, 6.05, 20.86], [1.96, 2.06, 20.79], [0.0, 3.96, 20.82], [1.97, 2.1, 23.48], [0.0, 7.94, 23.59], [0.01, 4.06, 23.55], [1.97, 5.87, 23.82], [0.04, 7.47, 49.44], [2.0, 7.47, 48.37], [0.04, 1.45, 47.98], [0.04, 5.53, 47.98], [1.99, 3.48, 47.41], [0.04, 3.5, 46.62], [1.99, 7.47, 46.01], [0.03, 7.47, 44.9], [1.99, 1.47, 44.54], [1.99, 5.51, 44.56], [0.03, 3.49, 44.3], [1.99, 3.5, 43.18], [0.03, 7.47, 42.62], [1.99, 7.47, 41.5], [0.03, 1.5, 41.2], [0.03, 5.49, 41.2], [1.99, 3.5, 40.91], [0.03, 3.5, 39.79], [1.99, 7.47, 39.22], [0.03, 7.47, 38.1], [1.99, 1.5, 37.8], [1.99, 5.49, 37.81], [0.03, 3.5, 37.51], [1.99, 3.5, 36.39], [0.03, 7.47, 35.82], [1.99, 7.47, 34.71], [0.03, 1.5, 34.4], [0.03, 5.49, 34.41], [1.99, 3.5, 34.11], [0.03, 3.5, 32.99], [1.99, 7.47, 32.43], [0.03, 7.45, 31.32], [1.98, 1.52, 31.04], [2.0, 5.44, 31.09], [0.03, 3.48, 30.71], [1.99, 3.5, 29.61], [0.04, 7.43, 28.99], [1.99, 7.43, 28.19], [0.03, 1.49, 27.66], [0.03, 5.55, 27.45], [1.99, 3.51, 27.33], [0.03, 3.45, 26.27]], "relaxed_positions_A": [[1.96, 6.4, 6.56], [0.0, 4.33, 6.69], [0.0, 0.22, 6.86], [1.96, 2.15, 6.77], [0.0, 0.38, 9.5], [1.96, 6.24, 9.5], [1.96, 2.31, 9.5], [3.91, 4.18, 9.6], [1.96, 2.35, 12.27], [0.0, 0.25, 12.35], [0.0, 4.23, 12.35], [1.96, 6.1, 12.43], [0.0, 4.28, 15.06], [1.96, 2.18, 15.14], [1.96, 6.15, 15.14], [0.0, 0.07, 15.22], [1.96, 6.21, 17.85], [0.0, 4.1, 17.93], [0.0, 0.13, 17.93], [1.96, 2.0, 18.01], [0.0, 0.18, 20.65], [1.96, 6.05, 20.8], [1.96, 2.05, 20.74], [0.0, 3.95, 20.81], [1.96, 2.11, 23.43], [0.01, 7.92, 23.51], [0.01, 4.03, 23.47], [1.96, 5.82, 23.85], [0.04, 7.47, 49.37], [2.0, 7.46, 48.3], [0.04, 1.45, 47.91], [0.04, 5.53, 47.92], [1.99, 3.47, 47.35], [0.04, 3.49, 46.56], [1.99, 7.47, 45.95], [0.03, 7.47, 44.84], [1.99, 1.47, 44.48], [1.99, 5.51, 44.49], [0.03, 3.49, 44.24], [1.99, 3.49, 43.12], [0.03, 7.47, 42.55], [1.99, 7.47, 41.44], [0.03, 1.5, 41.13], [0.03, 5.48, 41.14], [1.99, 3.49, 40.84], [0.03, 3.49, 39.73], [1.99, 7.47, 39.16], [0.03, 7.47, 38.04], [1.99, 1.5, 37.74], [1.99, 5.48, 37.75], [0.03, 3.49, 37.45], [1.99, 3.49, 36.33], [0.03, 7.47, 35.76], [1.99, 7.47, 34.64], [0.03, 1.5, 34.34], [0.03, 5.48, 34.35], [1.99, 3.49, 34.05], [0.03, 3.49, 32.93], [1.99, 7.47, 32.36], [0.03, 7.45, 31.27], [1.99, 1.52, 30.99], [1.99, 5.44, 31.02], [0.03, 3.48, 30.65], [1.99, 3.5, 29.56], [0.03, 7.42, 28.95], [1.99, 7.42, 28.11], [0.03, 1.47, 27.58], [0.03, 5.56, 27.35], [1.99, 3.5, 27.26], [0.03, 3.44, 26.22]], "largest_force_eV_per_A": 0.034}, "run_times": ["structure search with the learned potential PET-MAD and D3 (70 atoms): 87 s on 16 vCPUs (AMD EPYC).", "r²SCAN+rVV10 potentials and edges of a bulk crystal in our DFT code, 2 runs (4 to 6 atoms): 5 to 9 s each on 16 vCPUs (AMD EPYC).", "HSE06 band edges of a bulk crystal in our DFT code (4 atoms): 14 s on 16 vCPUs (AMD EPYC).", "HSE06 band edges of a bulk crystal in our DFT code (6 atoms): 13 s on 16 vCPUs (AMD EPYC).", "r²SCAN+rVV10 relaxation of a slab in our DFT code, 3 runs (28 to 70 atoms): 50 to 255 s each on 16 vCPUs (Intel Xeon).", "r²SCAN+rVV10 single point of a slab in our DFT code, 3 runs (28 to 70 atoms): 52 to 335 s each on 16 vCPUs (Intel Xeon)."]}